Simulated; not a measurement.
{"property": "energy of a planar fault", "host": "CdTe", "host_structure": "zinc-blende", "fault": "antiphase boundary on (1 1 2)", "series": ["The antiphase boundary on (1 1 2) in zinc-blende crystals", "Planar faults in zinc-blende CdTe"], "definition": "The energy is the excess over the perfect crystal, for each unit of the fault's area. The two elements change places across the boundary, so that as built like atoms bond, as many of each. The cell's two boundaries aren't equivalent, and the energy is their mean.", "method": "r²SCAN, with plane waves and PAW, in a periodic cell with no vacuum. The learned potential PET-MAD relaxed 4 shaken starts. None of those settled as this fault. r²SCAN relaxed the ideal structure and a shake of the best, with the atoms and the cell's third vector free. No atom was added or removed.", "known_errors": "Boundaries of this sort haven't been checked against measurements. Cells half as long again moved 14 faults' energies by 1.2 mJ/m² (0.5%) on average, and at most by 9 (2.5%). A search with about three times the starts changed none of 19 boundaries drawn at random.", "fault_energy_mJ_per_m2": null, "no_result": "It isn't stable in r²SCAN in this cell: it slid to another structure, or to the perfect crystal.", "starts_on_the_coarser_mesh_r2SCAN": [{"start": "the ideal structure", "atoms": 88, "energy_mJ_per_m2": 1164, "sideways_move_from_the_ideal_ang": 0.42}, {"start": "a shake of the best", "atoms": 88, "energy_mJ_per_m2": 1079, "sideways_move_from_the_ideal_ang": 2.06, "ended": "as another structure"}], "perfect_crystal_r2SCAN": {"space_group": "F-43m (216)", "unstrained_cell_to_which_the_indices_refer": {"a_ang": 6.558, "b_ang": 6.558, "c_ang": 6.558, "alpha": 90.0, "beta": 90.0, "gamma": 90.0}, "bulk_modulus_at_fixed_shape_and_sites_GPa": 40, "unstrained_gap_eV": 1.17, "atoms": [{"element": "Cd", "neighbours_ang": "4 Te at 2.839", "bader_charge_e": 0.62}, {"element": "Te", "neighbours_ang": "4 Cd at 2.839", "bader_charge_e": -0.62}]}, "run_times": ["r²SCAN relaxation of the perfect crystal, in the DFT code (2 atoms): 9 s on 8 vCPUs (AMD EPYC).", "a search of a boundary's structures on the learned potential PET-MAD (88 atoms): 75 s on 16 vCPUs (AMD EPYC).", "r²SCAN relaxation of a fault, with single points of it and of the perfect crystal, in the DFT code (88 atoms): 10,334 s on 16 vCPUs (Intel Xeon)."]}